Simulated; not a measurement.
{"property": "how strain changes a point defect's energies", "host": "crystalline InGaZnO4 with Ga and Zn ordered", "formula": "InGaZnO4", "defect": "Sn on a site of Ga paired with a vacancy of Ga", "symbol": "Sn_Ga–v_Ga", "method": "Plane-wave PAW DFT, in a supercell of 168 sites with one k-point away from Γ, Gaussian smearing of 0.01 eV and no symmetry, at 0 K and without vibrations, dispersion or spin–orbit coupling. Each charge starts from its own lowest site, structure and spin, which a search of many sites, rebonded shapes and random moves had found in r²SCAN and HSE06, without strain and with an older build. HSE06 relaxed the atoms to 0.005 eV/Å without strain, and to 0.01 at each strain of the series. DD-r²SCAN and r²SCAN each moved the atoms again, without strain. Each method has its own lattice and elastic constants, and its cutoff's middle is 510 eV in HSE06, 570 eV in DD-r²SCAN and 570 eV in r²SCAN. DD-r²SCAN is a dielectric-dependent global hybrid on r²SCAN, whose 24.7% of exact exchange is the inverse of r²SCAN's optical permittivity. Each relaxed cell was searched for lower electronic states. A strained one starts from the unstrained structure and magnetic order, so another form may come lower under strain. Dipoles come from the stress less the perfect supercell's, averaged over the defect's own symmetry. Charged formation energies have Kumagai and Oba's correction, with r²SCAN's static permittivity and its slope in the strain. Their dipoles take the band edge's own slope, in place of the program's estimated offset.", "known_error": "Against measurements, and as a share of their mean size, HSE06 missed the volumes of 12 dopants in Si, Ge, GaAs and diamond by 20% on average, the pressure shifts of 16 levels in Si, Ge, GaAs and InP by 19%, and the traceless dipoles of 6 defects in Si and diamond by 26%, with every clear sign right. Most of those levels' shifts are largely the band's own. No other host was checked, and so no oxide or nitride.", "definitions": "Strain and stress are positive in tension. The conventional cell's a lies along x and its b in the plane of x and y, and tensors are listed as xx, yy, zz, yz, xz and xy. The elastic dipole is minus the formation energy's slope in the strain, with the atoms' chemical potentials fixed. The relaxation volume is that energy's slope in the pressure, where 1 Å³ is 6.24 meV/GPa. It's the crystal's change of volume at a fixed number of sites. An atom's listed neighbours are only its nearest, and may leave out bonds that are over about a tenth longer. So these volumes and the series leave out the new site that a vacancy's atom may take elsewhere, which its formation volume and enthalpy would include. A charged defect's values depend on where its electrons go, and have the Fermi level tied to the valence band's top unless they name the conduction band. Where a strain splits either edge, dipoles and slopes take its mean, while the series takes the highest valence state and the lowest conduction one. Under biaxial strain the crystal is a film on the named plane with a free face, and under uniaxial stress a bar along the named direction with free sides, both by linear elasticity. The values hold only for the printed form and its copies under the host's symmetry. Any form on an unlike site or along an unlike bond wasn't strained, though it can lie close in energy and have slopes of the other sign.", "notes": ["By the search it can also take the charge +1, at which it wasn't strained."], "host_crystal": {"space_group": "P2/m", "a_b_c_Å": {"HSE06": [5.751, 3.292, 8.862], "DD-r²SCAN": [5.718, 3.272, 8.774], "r²SCAN": [5.758, 3.296, 8.828]}, "β_in_HSE06_degrees": 103.1, "volume_per_atom_Å3": {"HSE06": 11.67, "DD-r²SCAN": 11.42, "r²SCAN": 11.65}, "bulk_modulus_GPa": {"HSE06": 171, "DD-r²SCAN": 189, "r²SCAN": 176}, "elastic_constants_in_HSE06_GPa": {"C11": 278, "C12": 146, "C13": 133, "C15": 8, "C22": 283, "C23": 132, "C25": -10, "C33": 206, "C35": 2, "C44": 73, "C46": -11, "C55": 71, "C66": 66}, "band_gap_eV": {"HSE06": 3.03, "DD-r²SCAN": 4.2, "r²SCAN": 1.79}, "gap_under_pressure_meV_per_GPa": {"HSE06": 23.1, "DD-r²SCAN": 23.0, "r²SCAN": 19.7}, "dipole_to_add_per_unit_charge_for_the_conduction_band_in_HSE06_eV": [6.1, 8.3, 1.0, 0.0, 0.0, 0.0]}, "states": [{"charge": -2, "net_spin_μB": 0, "structure_in_HSE06": {"point_group_within_0.1_Å": "m", "in_words": "One Sn has 5 O at 1.94 to 2.07 Å, and lies on a site of Ga, which in the perfect crystal has 5 neighbours at a mean 1.95 Å. A site of Ga, which in the perfect crystal has 5 neighbours at a mean 1.96 Å, is empty, with 4 O at 2.13 to 2.25 Å and 1 O at 2.63 Å from its middle. The host's other largest moves are O by 0.45 Å, O by 0.39 Å, O by 0.37 Å and O by 0.34 Å.", "nearest_atoms_Å": ["Sn 0.94 0.00 1.19", "O -0.98 0.00 1.42", "O 1.23 0.01 -0.77", "O 1.89 -1.78 1.17", "O 1.89 1.79 1.19", "O 1.05 0.00 3.25", "O -0.94 0.00 -3.34", "O -2.00 -1.92 -0.80", "O -2.00 1.94 -0.79"]}, "Bader_charges_and_volumes_in_HSE06": "Sn +2.52 e and 11.3 Å³; the perfect host's Ga +1.99 e and 8.0 Å³; the perfect host's In +1.98 e and 11.6 Å³; the perfect host's O -1.33 e and 13.1 Å³; the perfect host's Zn +1.35 e and 9.8 Å³", "elastic_dipole_eV": {"HSE06": [14.5, 21.2, 8.6, 0.0, 0.7, 0.0], "DD-r²SCAN": [14.8, 21.5, 8.0, 0.0, 0.8, 0.0], "r²SCAN": [12.5, 18.7, 5.7, 0.0, 1.1, 0.0]}, "relaxation_volume_Å3": {"HSE06": 12.2, "DD-r²SCAN": 11.2, "r²SCAN": 10.0}, "relaxation_volume_with_the_Fermi_level_at_the_conduction_band_Å3": {"HSE06": 4.8, "DD-r²SCAN": 3.8, "r²SCAN": 3.7}, "slopes_of_the_formation_energy": {"meV_per_%_of_biaxial_strain": {"(0 0 1)": {"HSE06": -248, "DD-r²SCAN": -265, "r²SCAN": -243}}, "meV_per_%_of_strain_under_uniaxial_stress": {"[1 0 0]": {"HSE06": -40, "DD-r²SCAN": -40, "r²SCAN": -37}}}}], "agreement_of_the_methods": "Each of the defect's volumes and slopes has 3 methods. Of the 4 that aren't close to zero, they agree on every sign, and their range is a median 13% of the largest size.", "series_in_HSE06": {"hydrostatic_pressure": {"volume_change_%": [-1.5, 0.0, 1.5], "pressure_GPa": [2.68, 0.0, -2.45], "band_gap_eV": [3.092, 3.032, 2.974], "charge_-2": {"change_in_formation_energy_meV": [174, 0, -202], "mean_distance_from_Sn_to_its_5_nearest_O_Å": [1.996, 2.003, 2.01], "mean_distance_from_an_empty_site_of_Ga_to_its_neighbours_Å": [2.251, 2.289, 2.328]}}, "biaxial_strain_on_(0 0 1)": {"strain_%": [-2.0, -1.0, 0.0, 1.0, 2.0], "stress_GPa": [-5.47, -2.64, 0.0, 2.47, 4.77], "volume_change_per_unit_strain": 0.71, "band_gap_eV": [3.303, 3.166, 3.032, 2.904, 2.783], "rise_of_the_valence_top_beyond_its_mean_slope_meV": [0, 0, 0, -1, -5], "charge_-2": {"change_in_formation_energy_meV": [487, 251, 0, -260, -531], "mean_distance_from_Sn_to_its_5_nearest_O_Å": [1.997, 2.0, 2.003, 2.006, 2.01], "mean_distance_from_an_empty_site_of_Ga_to_its_neighbours_Å": [2.268, 2.28, 2.289, 2.299, 2.31]}}, "uniaxial_stress_along_[1 0 0]": {"strain_%": [-1.0, 0.0, 1.0], "stress_GPa": [-1.73, 0.0, 1.7], "volume_change_per_unit_strain": 0.24, "band_gap_eV": [3.063, 3.032, 3.002], "charge_-2": {"change_in_formation_energy_meV": [41, 0, -47], "mean_distance_from_Sn_to_its_5_nearest_O_Å": [2.002, 2.003, 2.004], "mean_distance_from_an_empty_site_of_Ga_to_its_neighbours_Å": [2.287, 2.289, 2.292]}}}, "run_times": ["HSE06 relaxation and search for lower states of the perfect supercell, in the DFT code (168 atoms): 39 s on one H100.", "HSE06 relaxation and search for lower states, in the DFT code (167 atoms): 31 s on one H200.", "HSE06 relaxations and searches for lower states under strain of the perfect supercell, in the DFT code, 3 runs (168 atoms): 62 to 110 s each on one H200.", "HSE06 relaxations and searches for lower states under strain, in the DFT code (167 atoms): 229 s on one H200.", "DD-r²SCAN relaxation and search for lower states of the perfect supercell, in the DFT code (168 atoms): 48 s on one H200.", "DD-r²SCAN relaxation and search for lower states, in the DFT code (167 atoms): 47 s on one H200.", "r²SCAN relaxation and search for lower states of the perfect supercell, in the DFT code (168 atoms): 88 s on 16 vCPUs (AMD EPYC).", "r²SCAN relaxation and search for lower states, in the DFT code (167 atoms): 135 s on 16 vCPUs (Intel Xeon)."]}